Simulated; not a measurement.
{"formula": "Ac2FeN3", "space_group": "Immm", "property": "Bader charges", "method": {"name": "r²SCAN, with Bader's analysis of the density", "program": "our DFT code", "known_error": "In our tests on over 100 crystals, our DFT code's and VASP's mean charges of an element differed by 0.01 e in the median, and by about 0.3 e at most, in perchlorates, where our DFT code's match a calculation with all the electrons."}, "notes": ["Sites are numbered by element in the order of the structure's list, and are given only where an element's atoms differ by 0.05 e or more.", "A Bader charge is not an oxidation state: in a salt it's usually smaller, and in an alloy it also counts how the atoms share the space.", "Our own script averages the atoms' charges, and gives any maximum of the density on a bond between two like atoms of a non-metal or metalloid to those atoms.", "The values leave out spin–orbit coupling.", "The remaining notes are on the crystal's structure and ground state.", "r²SCAN can choose the wrong magnetic order, or give one to a crystal that really has none."], "caution": "The crystal's structure or ground state is in some doubt; see the notes after the results.", "values": {"mean_charges_e": {"Fe": 1.03, "Ac": 1.97, "N": -1.66}, "charges_of_unlike_sites_e": {"N1": -1.55, "N2": -1.71}, "mean_basin_volumes_Å3": {"Fe": 12.1, "Ac": 21.8, "N": 14.3}}, "structure": {"cell": {"a": 3.858, "b": 3.91, "c": 13.069}, "sites": [["Fe", "2a", 0, 0, 0], ["Ac", "4i", 0, 0, 0.3546], ["N", "2d", 0.5, 0, 0.5], ["N", "4i", 0, 0, 0.152]], "relaxed_in": "r²SCAN", "starting_structure": "a guess, made by putting other elements into another crystal's structure, and relaxing or resizing it with learned potentials"}, "ground_state": {"method": "r²SCAN", "program": "our DFT code", "energy_above_hull_meV_per_atom": 33, "magnetic_order": "antiferromagnetic"}, "notes_on_the_results": {"notes": ["The remaining notes are on the crystal's structure and ground state.", "Without a U, the gap in r²SCAN of a compound with moments on an open d shell can be several times too narrow."]}, "run_times": {"this_property": ["Our DFT code, r²SCAN single point with Bader charges (12 atoms, 200 k-points, spin-polarised): 34 s on 16 vCPUs (Intel Xeon)."]}}